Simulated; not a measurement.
{"material": "Pmn2₁ AgCd₂GaS₄(010) on Pmn2₁ Ag₃PSe₄(010)", "family": "junctions of semiconductors and insulators", "design": {"substrate": "Ag3PSe4", "film": "AgCd2GaS4", "fit": 1}, "method": "One abrupt interface between two stoichiometric slabs in vacuum, at 0 K, with the film strained to the substrate. Indices are on the axes of each space group's standard setting. Each crystal was relaxed beforehand in r²SCAN+rVV10 in VASP. The learned potential PET-MAD ranked its faces and endings, and with D3 chose the arrangement, and but for magnetic metals and some other magnets set the film's thinning and inner displacements and each slab's far face, which DFT holds as they are. r²SCAN+rVV10 in our DFT code (PAW, 480 eV, dipole correction) relaxed up to 6 Å on each side of the interface, and the same atoms of each slab alone, for up to three pairs of endings. The values are those of the pair with the highest work of separation less the cost of its two cuts, which is the potential's less what the bare slabs gain in DFT. Band edges are those of the unstrained bulk crystals in HSE06, plus any spin–orbit shift from r²SCAN in VASP, lined up by the atoms' potentials in each slab's middle, and followed to the interface along any field there.", "check_against_measurements": {"summary": "The valence offsets were compared with published measurements on 103 pairs, whatever face was measured, and the conduction offsets on 40, many of them derived from measured gaps. They were 0.91 and 0.93 eV off (root mean square). Half of the valence offsets were within 0.38 eV, but 19 missed by over 1 eV, and the worst by 3.9 eV. Sorted afterwards, those with a face that is said to be made neutral by a partly filled plane, or with a warning of a field, did no better than predicting no change, and those with a gap of over 6 eV were about 1.2 eV off. The work and the dipole are unchecked. About a fifth of the library was added after this comparison: most of its magnets, ordered alloys and semimetals, every crystal of over 24 atoms, and those with Pr, Nd or a noble gas.", "properties": {"valence offset": {"bar": "missed, with a mean error in a change of 0.92 eV, against a bar of 0.35 and 1.76 for predicting no change", "least_change_taken_as_resolved": "0.95 eV"}, "conduction offset": {"bar": "missed, with a mean error in a change of 0.70 eV, against a bar of 0.35 and 1.42 for predicting no change", "least_change_taken_as_resolved": "0.95 eV"}}}, "warnings": ["Nothing tests how far the two crystals would react in time, or whether this interface could be grown. Other faces, endings or oxygen contents can give very different values."], "substrate": {"formula": "Ag3PSe4", "space_group": "Pmn2_1", "lattice_lengths_A": [7.972, 7.166, 6.817], "face": "(010)", "cells_in_the_ending": 1, "outer_planes_before_relaxing": "Se₂, Ag₂ at 0.3 Å, PSe at 1.1 Å, Ag at 1.4 Å", "on_the_relaxed_bare_face": "each element's outermost atom lies at a depth of 0.0 Å for Se, 1.1 Å for Ag and 1.2 Å for P", "hse06_gap_eV": 1.33, "r2scan_rvv10_gap_without_spin_orbit_coupling_eV": 0.7, "spin_orbit_coupling_included": true, "bare_ionisation_energy_eV": 5.78, "bare_electron_affinity_eV": 4.45}, "film": {"formula": "AgCd2GaS4", "space_group": "Pmn2_1", "lattice_lengths_A": [8.135, 6.902, 6.609], "face": "(010)", "cells_in_the_ending": 1, "outer_planes_before_relaxing": "Cd₂S₂, AgGaS₂ at 1.1 Å", "on_the_relaxed_bare_face": "each element's outermost atom lies at a depth of 0.0 Å for S, 0.8 Å for Cd, 1.0 Å for Ga and 1.3 Å for Ag", "note": "The lattice lengths are the unstrained crystal's, and the bare levels the strained film's.", "hse06_gap_eV": 2.23, "r2scan_rvv10_gap_without_spin_orbit_coupling_eV": 1.56, "spin_orbit_coupling_included": true, "bare_ionisation_energy_eV": 6.63, "bare_electron_affinity_eV": 4.41}, "fit": "1 cell of AgCd₂GaS₄(010) on 1 of Ag₃PSe₄(010), with [001] along [001], in 54.3 Å² and 128 atoms; the film is strained by +3.1% and −2.0% in the plane and −0.4% along its normal", "values": {"valence_offset_eV": -0.51, "conduction_offset_eV": 0.39, "work_of_separation_J_per_m2": 0.69, "shortest_distance_across_A": 2.5, "interface_dipole_eV": 0.34, "alignment": "straddling (type I), with the lower conduction edge in Ag₃PSe₄ and the higher valence edge in Ag₃PSe₄"}, "standard_errors": {}, "definitions": {"valence_offset_eV": "The film's valence edge less the substrate's.", "conduction_offset_eV": "The film's conduction edge less the substrate's.", "work_of_separation_J_per_m2": "The energy to part the interface into two relaxed slabs, with the film still strained.", "shortest_distance_across_A": "The shortest distance between an atom of the substrate and one of the film.", "interface_dipole_eV": "How far joining raises the film's levels against the substrate's, from where a common vacuum level puts them."}, "search": ["the learned potential PET-MAD, with D3's dispersion, relaxed 32 placings, and has a work of separation of 0.66 J/m² for this one", "Ag₃PSe₄ ends, before relaxing and in one cell of its face, in Se₂, Ag₂ at 0.3 Å, PSe at 1.1 Å, Ag at 1.4 Å", "AgCd₂GaS₄ ends, before relaxing and in one cell of its face, in Cd₂S₂, AgGaS₂ at 1.1 Å"], "other_endings": [], "bonding": "shortest distance across 2.50 Å (S–Ag, the film's atom first); contacts within 1.17 times their covalent radii and 0.7 Å of both atoms' shortest: S–Ag 3.7 per nm² at 2.50 Å, Cd–Se 3.7 per nm² at 2.74–2.75 Å", "structure": {"cell_A": [[6.817, 0.0, 0.0], [0.0, 7.972, 0.0], [0.0, 0.0, 67.2]], "symbols": "Se Se Ag Ag Se P Ag Se Se Ag P Se Ag Ag Se Se Se Se Ag Ag Se P Ag Se Se Ag P Se Ag Ag Se Se Se Se Ag Ag Se P Ag Se Se Ag P Se Ag Ag Se Se Se Se Ag Ag Se P Ag Se Se Ag P Se Ag Ag Se Se Cd Cd S S S Ga Ag S S Ag Ga S S S Cd Cd Cd Cd S S S Ga Ag S S Ag Ga S S S Cd Cd Cd Cd S S S Ga Ag S S Ag Ga S S S Cd Cd Cd Cd S S S Ga Ag S S Ag Ga S S S Cd Cd", "substrate_atoms": 64, "positions_from_the_learned_potential_A": [[3.83, 1.78, 6.55], [3.83, 6.2, 6.55], [6.08, 2.12, 7.7], [6.08, 5.84, 7.68], [0.91, 7.96, 7.54], [3.14, 0.0, 7.7], [3.67, 3.99, 8.06], [0.8, 3.98, 8.58], [4.06, 0.0, 9.76], [6.8, 7.97, 10.03], [6.62, 3.99, 10.57], [4.39, 3.98, 10.59], [3.01, 1.81, 11.32], [3.01, 6.17, 11.32], [0.47, 2.17, 11.65], [0.47, 5.8, 11.65], [3.88, 1.82, 13.86], [3.88, 6.16, 13.86], [6.42, 2.18, 14.18], [6.42, 5.79, 14.18], [0.98, 0.0, 14.93], [3.2, 0.0, 14.98], [3.41, 3.99, 15.3], [0.72, 3.99, 15.68], [4.13, 0.0, 16.99], [6.81, 0.0, 17.37], [6.6, 3.99, 17.69], [4.38, 3.99, 17.74], [3.01, 1.81, 18.49], [3.01, 6.17, 18.49], [0.47, 2.17, 18.81], [0.47, 5.8, 18.81], [3.88, 1.82, 21.02], [3.88, 6.16, 21.02], [6.42, 2.18, 21.35], [6.42, 5.79, 21.35], [0.98, 0.0, 22.1], [3.2, 0.0, 22.14], [3.41, 3.99, 22.47], [0.72, 3.99, 22.84], [4.13, 0.0, 24.16], [6.81, 0.0, 24.53], [6.6, 3.99, 24.86], [4.38, 3.99, 24.9], [3.01, 1.81, 25.65], [3.01, 6.17, 25.65], [0.47, 2.17, 25.98], [0.47, 5.8, 25.98], [3.88, 1.82, 28.19], [3.88, 6.16, 28.19], [6.42, 2.18, 28.52], [6.42, 5.79, 28.52], [0.97, 7.97, 29.21], [3.19, 7.97, 29.3], [3.51, 3.98, 29.65], [0.78, 3.99, 30.0], [4.11, 7.97, 31.33], [6.79, 0.04, 31.62], [6.63, 4.0, 31.99], [4.43, 4.0, 32.06], [3.18, 1.77, 32.97], [3.18, 6.21, 33.0], [0.57, 2.17, 33.08], [0.56, 5.84, 33.06], [2.63, 5.96, 59.88], [2.63, 2.06, 59.89], [0.34, 5.89, 60.64], [0.34, 2.15, 60.65], [4.16, 4.01, 59.62], [6.5, 4.01, 59.59], [6.51, 0.03, 59.4], [3.91, 0.02, 59.16], [0.46, 4.01, 57.38], [3.03, 4.01, 57.3], [3.11, 0.02, 57.03], [0.82, 0.02, 57.04], [3.91, 6.12, 56.04], [3.91, 1.9, 56.04], [6.47, 5.99, 56.04], [6.47, 2.02, 56.04], [3.06, 6.01, 53.64], [3.06, 2.01, 53.64], [0.5, 5.88, 53.64], [0.5, 2.14, 53.64], [4.23, 4.01, 52.62], [6.52, 4.01, 52.62], [6.47, 0.03, 52.48], [3.92, 0.02, 52.32], [0.51, 4.01, 50.48], [3.06, 4.01, 50.32], [3.11, 0.02, 50.19], [0.82, 0.02, 50.19], [3.91, 6.12, 49.16], [3.91, 1.9, 49.17], [6.47, 5.99, 49.16], [6.47, 2.02, 49.17], [3.06, 6.01, 46.76], [3.06, 2.01, 46.76], [0.5, 5.88, 46.76], [0.5, 2.14, 46.77], [4.23, 4.01, 45.74], [6.52, 4.01, 45.74], [6.47, 0.03, 45.6], [3.92, 0.02, 45.45], [0.51, 4.01, 43.61], [3.06, 4.01, 43.45], [3.11, 0.02, 43.31], [0.82, 0.02, 43.31], [3.91, 6.12, 42.29], [3.91, 1.9, 42.29], [6.47, 5.99, 42.29], [6.47, 2.02, 42.29], [3.06, 6.0, 39.9], [3.05, 2.01, 39.9], [0.5, 5.9, 39.9], [0.5, 2.11, 39.9], [4.24, 4.01, 38.9], [6.53, 4.01, 38.91], [6.45, 0.02, 38.65], [3.9, 0.02, 38.59], [0.52, 4.0, 36.78], [3.06, 3.97, 36.6], [3.13, 0.01, 36.44], [0.82, 0.01, 36.37], [3.85, 6.1, 35.41], [3.85, 1.88, 35.4], [6.33, 5.97, 35.58], [6.33, 2.02, 35.6]], "relaxed_positions_A": [[3.83, 1.78, 6.55], [3.83, 6.2, 6.55], [6.08, 2.12, 7.7], [6.08, 5.84, 7.68], [0.91, 7.96, 7.54], [3.14, 0.0, 7.7], [3.67, 3.99, 8.06], [0.8, 3.98, 8.58], [4.06, 0.0, 9.76], [6.8, 7.97, 10.03], [6.62, 3.99, 10.57], [4.39, 3.98, 10.59], [3.01, 1.81, 11.32], [3.01, 6.17, 11.32], [0.47, 2.17, 11.65], [0.47, 5.8, 11.65], [3.88, 1.82, 13.86], [3.88, 6.16, 13.86], [6.42, 2.18, 14.18], [6.42, 5.79, 14.18], [0.98, 0.0, 14.93], [3.2, 0.0, 14.98], [3.41, 3.99, 15.3], [0.72, 3.99, 15.68], [4.13, 0.0, 16.99], [6.81, 0.0, 17.37], [6.6, 3.99, 17.69], [4.38, 3.99, 17.74], [3.01, 1.81, 18.49], [3.01, 6.17, 18.49], [0.47, 2.17, 18.81], [0.47, 5.8, 18.81], [3.88, 1.82, 21.02], [3.88, 6.16, 21.02], [6.42, 2.18, 21.35], [6.42, 5.79, 21.35], [0.98, 0.0, 22.1], [3.2, 0.0, 22.14], [3.41, 3.99, 22.47], [0.72, 3.99, 22.84], [4.13, 0.0, 24.16], [6.81, 0.0, 24.53], [6.6, 3.99, 24.86], [4.38, 3.99, 24.9], [3.01, 1.81, 25.65], [3.01, 6.17, 25.65], [0.47, 2.17, 25.98], [0.47, 5.8, 25.98], [3.88, 1.82, 28.19], [3.88, 6.16, 28.19], [6.42, 2.18, 28.52], [6.42, 5.79, 28.52], [0.98, 7.97, 29.23], [3.2, 7.97, 29.32], [3.49, 3.99, 29.61], [0.77, 3.99, 29.99], [4.11, 7.97, 31.34], [6.79, 0.02, 31.65], [6.63, 4.0, 32.0], [4.43, 3.99, 32.04], [3.18, 1.78, 32.99], [3.18, 6.2, 33.0], [0.56, 2.17, 33.08], [0.56, 5.83, 33.07], [2.62, 5.96, 59.89], [2.62, 2.05, 59.9], [0.33, 5.88, 60.65], [0.33, 2.14, 60.66], [4.15, 4.0, 59.63], [6.49, 4.01, 59.6], [6.5, 0.03, 59.41], [3.9, 0.02, 59.17], [0.45, 4.0, 57.39], [3.02, 4.0, 57.31], [3.1, 0.02, 57.04], [0.81, 0.02, 57.05], [3.9, 6.12, 56.05], [3.9, 1.89, 56.05], [6.46, 5.99, 56.05], [6.46, 2.02, 56.05], [3.05, 6.0, 53.65], [3.05, 2.01, 53.65], [0.5, 5.88, 53.65], [0.49, 2.13, 53.65], [4.22, 4.0, 52.63], [6.51, 4.0, 52.63], [6.46, 0.02, 52.49], [3.91, 0.02, 52.33], [0.5, 4.0, 50.49], [3.05, 4.01, 50.33], [3.1, 0.02, 50.2], [0.81, 0.02, 50.2], [3.9, 6.12, 49.17], [3.9, 1.89, 49.18], [6.46, 5.99, 49.17], [6.46, 2.02, 49.18], [3.05, 6.0, 46.77], [3.05, 2.01, 46.77], [0.5, 5.88, 46.77], [0.49, 2.13, 46.78], [4.22, 4.0, 45.75], [6.51, 4.0, 45.75], [6.46, 0.02, 45.61], [3.91, 0.02, 45.46], [0.5, 4.0, 43.62], [3.05, 4.01, 43.46], [3.1, 0.02, 43.32], [0.81, 0.02, 43.32], [3.9, 6.12, 42.3], [3.9, 1.89, 42.3], [6.46, 5.99, 42.3], [6.46, 2.02, 42.3], [3.05, 6.0, 39.9], [3.05, 2.01, 39.9], [0.5, 5.9, 39.9], [0.5, 2.11, 39.91], [4.23, 4.0, 38.89], [6.52, 4.0, 38.92], [6.44, 0.02, 38.68], [3.9, 0.02, 38.59], [0.52, 4.0, 36.79], [3.06, 3.99, 36.58], [3.12, 0.01, 36.45], [0.81, 0.01, 36.39], [3.85, 6.11, 35.41], [3.85, 1.88, 35.4], [6.32, 5.97, 35.6], [6.32, 2.02, 35.61]], "largest_force_eV_per_A": 0.013}, "run_times": ["structure search with the learned potential PET-MAD and D3 (128 atoms): 389 s on 16 vCPUs (AMD EPYC).", "r²SCAN+rVV10 potentials and edges of a bulk crystal in our DFT code, 2 runs (16 atoms): 10 to 12 s each on 16 vCPUs (AMD EPYC).", "HSE06 band edges of a bulk crystal in our DFT code, 2 runs (16 atoms): 14 to 16 s each on 16 vCPUs (AMD EPYC).", "r²SCAN+rVV10 relaxation of a slab in our DFT code, 3 runs (64 to 128 atoms): 110 to 282 s each on 16 vCPUs (Intel Xeon).", "r²SCAN+rVV10 single point of a slab in our DFT code, 3 runs (64 to 128 atoms): 54 to 312 s each on 16 vCPUs (AMD EPYC, Intel Xeon)."]}